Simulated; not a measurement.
{"formula": "Sc3Ru2Si3", "space_group": "Cmcm", "property": "Bader charges", "method": {"name": "r²SCAN, with Bader's analysis of the density", "program": "our DFT code", "known_error": "In our tests on over 100 crystals, our DFT code's and VASP's mean charges of an element differed by 0.01 e in the median, and by about 0.3 e at most, in perchlorates, where our DFT code's match a calculation with all the electrons."}, "notes": ["Sites are numbered by element in the order of the structure's list, and are given only where an element's atoms differ by 0.05 e or more.", "A Bader charge is not an oxidation state: in a salt it's usually smaller, and in an alloy it also counts how the atoms share the space.", "Our own script averages the atoms' charges, and gives any maximum of the density on a bond between two like atoms of a non-metal or metalloid to those atoms.", "Electrons between the atoms, as in an electride, count as an atom's unless the density has a maximum there."], "structure": {"cell": {"a": 4.049, "b": 10.153, "c": 13.088}, "sites": [["Sc", "4c", 0, 0.1461, 0.25], ["Sc", "8f", 0, 0.4232, 0.1145], ["Ru", "8f", 0, 0.2871, 0.5826], ["Si", "4c", 0, 0.834, 0.25], ["Si", "8f", 0, 0.1119, 0.04]], "relaxed_in": "r²SCAN", "starting_structure": "a guess, made by putting other elements into another crystal's structure, and relaxing or resizing it with learned potentials"}, "values": {"mean_charges_e": {"Sc": 1.58, "Ru": -1.49, "Si": -0.58}, "charges_of_unlike_sites_e": {"Si1": -1.41, "Si2": -0.17}, "mean_basin_volumes_Å3": {"Sc": 11.3, "Ru": 21.9, "Si": 18.9}}, "ground_state": {"method": "r²SCAN", "program": "our DFT code", "energy_above_hull_meV_per_atom": 3, "magnetic_order": "none"}, "run_times": {"this_property": ["Our DFT code, r²SCAN single point with Bader charges (16 atoms, 320 k-points): 24 s on 16 vCPUs (AMD EPYC)."]}}